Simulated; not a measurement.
{"reaction": "Ir(C2H4)Cp + SiH2Cl2 → Ir(SiH2Cl)(C2H4)CpCl", "what": "Oxidative addition in the gas: the metal inserts into the Si–Cl bond of SiH2Cl2.", "abbreviations": {"Cp": "cyclopentadienyl, C5H5"}, "about": "One reaction of two uncharged molecules in the gas. The first is a precursor for atomic layer or chemical vapour deposition, a fragment of one or the product of its earlier exchanges, and the other a co-reactant, etchant, by-product or radical that it may meet. Such reactions run where doses overlap, and are only analogues of those on a surface. The reaction was listed by rule, so the same pair may react faster in another way, and its molecules may never have been made. Each is taken as a monomer, though some, such as BH3 and many of Al's, dimerise. Formulas show which atoms are joined, and no multiple bonds.", "method": {"program": "PySCF 2.15.1, in Gaussian basis sets with density fitting. Elements beyond Kr have scalar-relativistic core potentials, and lighter ones no relativity.", "search": "The learned potential OrbMol-v2 searched each molecule's shapes, conformers and spins. It sought the path from random guesses with the bonds half made, and by drawing the free molecules together, and followed each saddle down on both sides. Isomers of one complex are taken to interconvert freely.", "structures": "The lowest few forms of each molecule and the lowest path's saddles were relaxed in ωB97X-D3(BJ), in def2-TZVP with def2-SVP on C and H. So were that path's intermediates, and the reactants' complex and the deepest one where the potential binds them by over 34 kJ/mol, in one whole spin. That functional also gave the harmonic vibrations (by finite differences), the dipoles, the Mayer bond orders and the Hirshfeld charges, whose free atoms are spherical, spin-restricted Hartree–Fock ones.", "energies": "Single points on those structures in def2-TZVPD, with no counterpoise correction. ωB97M-V is the main method, and each molecule has the spin that is lowest in it. Open shells are unrestricted, and so is a singlet saddle, pair's complex or molecule with a partly filled d shell, where ωB97X-D3(BJ) finds that lower. Those states were tested for stability only in that functional, from which the others start. The d⁰ molecules of Cr, Ru and Os were tested too, unless a doubt says otherwise, but are taken as open shells only where all four functionals prefer that by 8 kJ/mol or more, since exact exchange favours it. Other singlet molecules are restricted and untested. r²SCAN has no exact exchange, and usually puts barriers too low. Spin–orbit coupling is left out, but for the levels of free O, OH and halogen atoms, which are from separate first-order PBE0 runs in our DFT code.", "thermal_terms": "Ideal gases at 1 bar, of rigid rotors with unscaled harmonic vibrations, each in one conformer. The entropy of modes under about 100 cm⁻¹ is damped by Grimme's formula. All the methods share these terms.", "rates": "Transition-state theory from the free reactants over each saddle, with Eckart's tunnelling. That is in series with their meeting, as hard spheres 5 Å across, and with the products' parting, by detailed balance with such a meeting (or for a single product, with its falling apart at kT/h). They're forward rates, in the limit of high pressure, with any complex in a steady state. An error of 10 kJ/mol changes one eightfold at 300 °C. The shared entropies' error can be tenfold too, and isn't in the spread."}, "known_errors": ["Against measurements on small molecules, ωB97M-V missed three of our five marks. Its reaction enthalpies are off by 7 kJ/mol on average (8%) in 27 cases with no transition metal, which passed, and by 20 (24%) in 14 with one, which missed. Its 16 rates of abstraction are off threefold on average, which passed. Its 12 other rates are off twentyfold, and their changes between like cases by 106%, which missed. The worst are its only two of transition metals: Ti(NMe2)4 with NH3 is ten million times too slow, for no known reason, and Fe(CO)4 with H2, which changes spin, 20,000 times too fast. Its 20 activation energies are off by 7 kJ/mol (42%), which missed. In that order CCSD(T), which lacks that Ti case, is off by 6%, 16%, elevenfold, eightfold and 21%. Four more cases have no calculated rate. Nearly all the rates are of silanes and germanes, and none is of Mo, W, Ru, Rh or Ir, nor of an exchange between centres, a silylation, an addition to an oxo or a transfer of O.", "In 47 random cases with a rate, most of them small, a separate search from other random starts gave one over ten times higher in 1 (2%), by 300,000 times, and over ten times lower in 2.", "DFT refines only the potential's lowest saddle for a stage, unless that fails. "], "molecules": {"Ir(C2H4)Cp": {"spin": "singlet", "charges_e": ["Ir +0.16"], "dipole_D": 1.53, "symmetry_number": 1}, "SiH2Cl2": {"spin": "singlet", "reacting_bonds": ["Si–Cl 2.04 Å, order 1.18"], "charges_e": ["Si +0.35"], "dipole_D": 1.23, "symmetry_number": 2}, "Ir(SiH2Cl)(C2H4)CpCl": {"spin": "singlet", "reacting_bonds": ["Ir–Si 2.33 Å, order 0.81", "Ir–Cl 2.35 Å, order 0.74"], "charges_e": ["Ir +0.17"], "dipole_D": 5.64, "symmetry_number": 1}}, "the_parted_bond_in_the_product": "Si–Cl 2.82 Å, order 0.18", "reaction_enthalpy_at_298_K_kJ_mol": {"ωB97M-V": -179.0, "PW6B95-D3(BJ)": -171.8, "PBE0-D3(BJ)": -180.2, "r²SCAN-D4": -176.1, "range": "8.4 kJ/mol, 5% of their mean size", "signs": "agree"}, "of_which_zero_point_kJ_mol": 11.6, "reaction_entropy_at_298_K_J_mol_K": -182.3, "ωB97M-V_reaction_free_energy_at_1_bar_kJ_mol": {"100 °C": -110.5, "200 °C": -91.7, "300 °C": -73.0, "400 °C": -54.4}, "paths": [{"whole_spin": "singlet", "tries": 88, "path": "The lowest found. A lower one may exist.", "stages": [{"no_saddle_in_DFT": "On the potential the free reactants can fall together into the product with no barrier. ωB97X-D3(BJ) single points at 24 places on that approach, from +6 to -194 kJ/mol over those molecules in their lowest spins, rise by 8 kJ/mol, so there may be a barrier of up to about that, but a search from their top found no saddle of this reaction."}], "lowest_complexes_found": [{"what": "the reactants' complex", "enthalpy_over_the_free_reactants_at_298_K_kJ_mol": {"ωB97M-V": -59.9, "PW6B95-D3(BJ)": -55.6, "PBE0-D3(BJ)": -57.7, "r²SCAN-D4": -52.4, "range": "7.5 kJ/mol, 13% of their mean size", "signs": "agree"}, "entropy_at_298_K_J_mol_K": -176.5, "parting": ["Si–Cl 2.07 Å, order 1.04"], "forming": ["Ir–Si 3.25 Å, order 0.09", "Ir–Cl 2.43 Å, order 0.33"], "charge_on_the_first_reactants_atoms_e": -0.15}]}], "rates": {"no_saddle": "The methods enter only by the reaction's free energy, so their agreement says nothing of the rate's error.", "°C": [100, 200, 300, 400], "log10_rate_constant_cm3_per_molecule_and_s": {"hard spheres": [-9.6, -9.5, -9.5, -9.5]}, "ωB97M-V_log10_chance_per_collision": [0.0, 0.0, 0.0, 0.0], "ωB97M-V_limited_at_300_°C_by": "the reactants' meeting, so this is only a ceiling, and the need to line up can make the real rate far lower"}, "doubts": ["A single product has to lose its energy in collisions, so at a reactor's low pressure the rate can be far lower, or the product may fall apart in another way.", "Some of these results are doubtful; see the notes after them."], "notes_on_the_results": {"doubts": ["A stage of the singlet path has no saddle in DFT, and its rate takes that stage to be no bottleneck."]}, "run_times": ["search over shapes, conformers and spins, with the learned potential OrbMol-v2, 3 runs (5 to 22 atoms): 13 to 144 s each on 4 vCPUs (AMD EPYC, Intel Xeon).", "ωB97X-D3(BJ) relaxations and vibrations, and single points in four functionals, in PySCF (17 atoms): 1,036 s on 8 vCPUs (AMD EPYC).", "ωB97X-D3(BJ) relaxations and vibrations, and single points in four functionals, in PySCF (5 atoms): 66 s on 4 vCPUs (AMD EPYC).", "ωB97X-D3(BJ) relaxations and vibrations, and single points in four functionals, in PySCF (22 atoms): 2,625 s on 16 vCPUs (AMD EPYC).", "search for a reaction's path, with the learned potential OrbMol-v2 (22 atoms): 681 s on 16 vCPUs (AMD EPYC).", "ωB97X-D3(BJ) single points along a path, and a saddle search from its top, in PySCF (22 atoms): 7,001 s on 16 vCPUs (AMD EPYC).", "ωB97X-D3(BJ) relaxation of a complex, its vibrations, and single points in four functionals, in PySCF (22 atoms): 2,192 s on 16 vCPUs (Intel Xeon)."]}